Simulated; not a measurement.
{"series": "Adsorption of CF4 on the hydroxylated (100) faces of Si and Ge", "what_changes": "the share of Ge", "about": "These values are gathered from the members' own records, and the series may have further members that aren't given here. A pair of members is compared in the methods that have both. The methods disagree on it if two put it in opposite orders, each by more than any stated margin, and it's otherwise too close to tell if one is within that margin. Signs are counted likewise. A percentage is null where the mean size is within the margin. Agreement between methods doesn't show that they're right.", "quantities": [{"quantity": "adsorption energy, in eV", "methods_and_checks": ["Plane-wave PAW DFT, with one adsorbate in a periodic slab's cell. A learned potential proposed the poses, r²SCAN+rVV10 relaxed the best, and the other functionals took its lowest structure, which they relaxed again on metals and left as it was elsewhere, so another form may be lower in them. Each value is for the lowest structure found in which the adsorbate stays whole, counted from the clean slab and the free adsorbate, and is negative for binding. A member that reacted in every start, or in effect in its lowest structure, is missing. Reactions weren't searched for and no barrier was calculated, so a member with no remark on a lower product may be only metastable too. Members can also differ in their cell, as each one's coverage shows, and unlike surfaces in their slab's thickness and in how fully they're ended."], "members": [{"member": "Si(100)-(2×1), with one OH and one H on each dimer, and every OH on the same side of the row", "note": "0.8 per nm²; hydrogen-bonded; counted from a metastable form of the clean slab; its class is unchecked against measurements", "r²SCAN+rVV10": -0.23, "rev-vdW-DF2": -0.16, "RPBE-D3": -0.09, "HSE06-D3": -0.14, "ωB97M-V": -0.23}, {"member": "Si₀.₅Ge₀.₅(100), with OH on each dimer's Si and H on its Ge, on alternate sides of the row", "note": "0.8 per nm²; no bond to the surface; its class is unchecked against measurements", "r²SCAN+rVV10": -0.25, "rev-vdW-DF2": -0.17, "RPBE-D3": -0.12, "HSE06-D3": -0.16, "ωB97M-V": -0.24}, {"member": "Ge(100)-(2×1), with one OH and one H on each dimer, and every OH on the same side of the row", "note": "0.8 per nm²; no bond to the surface; its class is unchecked against measurements", "r²SCAN+rVV10": -0.27, "rev-vdW-DF2": -0.19, "RPBE-D3": -0.13, "HSE06-D3": -0.17, "ωB97M-V": -0.25}], "agreement": {"margin": 0.05, "all methods": {"on_each_member's_sign": {"agree": 3, "disagree": 0}, "on_each_pair's_order": {"agree": 0, "disagree": 0, "too_close_to_tell": 3}}, "rev-vdW-DF2 against r²SCAN+rVV10": {"on_each_member's_sign": {"agree": 3, "disagree": 0}, "on_each_pair's_order": {"agree": 0, "disagree": 0, "too_close_to_tell": 3}, "mean_difference": 0.0767, "mean_absolute_difference_as_percent_of_the_mean_size": 30.7, "mean_absolute_difference_in_changes_between_members_as_percent_of_their_mean_size": null}, "RPBE-D3 against r²SCAN+rVV10": {"on_each_member's_sign": {"agree": 3, "disagree": 0}, "on_each_pair's_order": {"agree": 0, "disagree": 0, "too_close_to_tell": 3}, "mean_difference": 0.137, "mean_absolute_difference_as_percent_of_the_mean_size": 54.7, "mean_absolute_difference_in_changes_between_members_as_percent_of_their_mean_size": null}, "HSE06-D3 against r²SCAN+rVV10": {"on_each_member's_sign": {"agree": 3, "disagree": 0}, "on_each_pair's_order": {"agree": 0, "disagree": 0, "too_close_to_tell": 3}, "mean_difference": 0.0933, "mean_absolute_difference_as_percent_of_the_mean_size": 37.3, "mean_absolute_difference_in_changes_between_members_as_percent_of_their_mean_size": null}, "ωB97M-V against r²SCAN+rVV10": {"on_each_member's_sign": {"agree": 3, "disagree": 0}, "on_each_pair's_order": {"agree": 0, "disagree": 0, "too_close_to_tell": 3}, "mean_difference": 0.01, "mean_absolute_difference_as_percent_of_the_mean_size": 4.0, "mean_absolute_difference_in_changes_between_members_as_percent_of_their_mean_size": null}}}]}